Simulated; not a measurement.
{"formula": "TiTa3Se6", "space_group": "P6_322", "property": "magnetic ground state among collinear orders", "method": {"name": "r²SCAN", "program": "dft", "known_error": "On metals with no moment on V to Ni or in an f shell in our tests, it told rightly whether a magnet has a net moment or is an antiferromagnet in 4 of 7, gave moments to 7 of 18 that have no magnetic order, and made weak magnets' moments several times too large. Its competing phases and elements may have used any of our builds. Put on one zero, their energies agreed within 0.13 meV per atom in nine of ten, but about one magnetic run in fifty ended in another state."}, "notes": ["The moments are spins alone, and a site's is that within a sphere whose radius is about 0.4 of its atom's shortest bond.", "The values with spin–orbit coupling rest on a further run, with no atom moved and the spins started along c. All the others leave it out.", "The polarisation is averaged over about 0.1 eV.", "Without a U, r²SCAN can turn an insulating sulfide or selenide with moments into a metal, as r²SCAN did GaV₄S₈ in our tests, though most such metals had no gap in HSE06 either.", "r²SCAN can give a metal moments that are too large, or that the real one lacks, and can choose the wrong order."], "caution": "Some of these results are doubtful; see the notes after them.", "structure": {"cell": {"a": 6.005, "c": 13.156}, "sites": [["Ti", "2c", "1/3", "2/3", 0.25], ["Ta", "2a", 0, 0, 0], ["Ta", "4f", "1/3", "2/3", 0.0001], ["Se", "12i", 0.0034, 0.333, 0.8733]], "relaxed_in": "r²SCAN", "starting_structure": "a guess, made by putting other elements into another crystal's structure, and relaxing or resizing it with learned potentials"}, "values": {"magnetic_order": "ferromagnetic", "kind_of_order_is_decided_in_this_method": false, "net_moment_μB_per_formula_unit": 1.04, "magnetisation_T": 0.059, "site_moments_μB": {"Ti": 0.9}, "spin_polarisation_at_fermi_level_percent": 80, "with_spin_orbit": {"sizes_of_spin_moments_μB": {"Ti": 0.91}, "net_spin_moment_μB_per_formula_unit": 1.05}, "without_it_on_the_same_k_points": {"sizes_of_spin_moments_μB": {"Ti": 0.9}, "net_spin_moment_μB_per_formula_unit": 1.03}, "list_of_orders_from_another_structure_or_filling": [{"order": "parallel spins", "energy_meV_per_magnetic_atom": 0}, {"order": "spins opposed in 2/3 of the Ti–Ti pairs at 6.01 Å and 1/3 at 7.44 Å", "energy_meV_per_magnetic_atom": 1.1}, {"order": "spins opposed in none of the Ti–Ti pairs at 6.01 Å and half at 7.44 Å", "energy_meV_per_magnetic_atom": 1.4}, {"order": "spins opposed in 2/3 of the Ti–Ti pairs at 6.01 Å and 2/3 at 7.44 Å", "energy_meV_per_magnetic_atom": 1.6}]}, "ground_state": {"method": "r²SCAN", "program": "dft", "energy_above_hull_meV_per_atom": 0}, "notes_on_the_results": {"notes": ["By their coarse meshes of k-points, the list's energies can be several meV off.", "The runs in the list of orders had another structure, spin state or filling of the orbitals than the ground state, so their energies don't measure the coupling of its spins.", "The magnetic order is undecided, since the lowest states are too close to rank with confidence. One of them has opposed spins and no net moment, and the values are for another.", "This is the lowest state found from 14 collinear starts. The list's distances and energies, per Ti, are from rougher runs with fewer k-points, on one structure close to the final one. With the two compared states relaxed and with the full k-points, the best other state lies 1.2 meV per Ti higher. The list leaves out further states, from +5.0 up.", "Parallel spins gain 39 meV per Ti on leaving the crystal's symmetry, under which the electrons share a degenerate level's orbitals equally. That comes from filling some of those orbitals rather than others, together with the distortion, and mostly from the filling if the atoms hardly move."]}}